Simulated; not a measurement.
{"formula": "Sc3AgAl3Sn2", "space_group": "P-62m", "property": "Bader charges", "method": {"name": "r²SCAN, with Bader's analysis of the density", "program": "our DFT code", "known_error": "In our tests on over 100 crystals, our DFT code's and VASP's mean charges of an element differed by 0.01 e in the median, and by about 0.3 e at most, in perchlorates, where our DFT code's match a calculation with all the electrons."}, "notes": ["A Bader charge is not an oxidation state: in a salt it's usually smaller, and in an alloy it also counts how the atoms share the space.", "Our own script averages the atoms' charges, and gives any maximum of the density on a bond between two like atoms of a non-metal or metalloid to those atoms.", "Electrons between the atoms, as in an electride, count as an atom's unless the density has a maximum there.", "The values leave out spin–orbit coupling."], "values": {"mean_charges_e": {"Sc": 1.47, "Ag": -2.39, "Al": 0.77, "Sn": -2.15}, "mean_basin_volumes_Å3": {"Sc": 12.7, "Ag": 29.1, "Al": 14.4, "Sn": 35.4}}, "structure": {"cell": {"a": 7.071, "c": 4.179}, "sites": [["Sc", "3f", 0.4015, 0, 0], ["Ag", "1a", 0, 0, 0], ["Al", "3g", 0.7671, 0, 0.5], ["Sn", "2d", "1/3", "2/3", 0.5]], "relaxed_in": "r²SCAN", "starting_structure": "a guess, made by putting other elements into a known structure and scaling its cell"}, "ground_state": {"method": "r²SCAN", "program": "our DFT code", "energy_above_hull_meV_per_atom": 68, "magnetic_order": "none"}, "run_times": {"this_property": ["Our DFT code, r²SCAN single point with Bader charges (9 atoms, 588 k-points): 28 s on 4 vCPUs (AMD EPYC)."]}}